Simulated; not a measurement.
{"material": "amorphous Si₈₂Al₁₈ oxide", "family": "silicate, aluminate and oxynitride glasses", "design": {"Al": 18, "Mg": 0, "Sr": 0, "La": 0, "Y": 0, "Sc": 0, "Ta": 0, "Ti": 0, "nitrogen": 0}, "nominal_atomic_percent": {"Si": 28.18, "Al": 6.19, "O": 65.64}, "method": "One small cell of this glass, which a learned potential quenched from the melt. r²SCAN in the DFT code relaxed the atoms without spin, in a cell whose volume the potential had set, and HSE06 was run on the result. A gap lies between a cell's highest filled and lowest empty levels at Γ, so tail and defect states count. The formation energy is from the elements' crystals and O₂ and N₂ molecules, with no correction. The quench is many orders of magnitude faster than any real melt's, and the glass has no hydrogen or pores, so a deposited film may be denser or lighter. This composition may crystallise or unmix when it is really melted.", "check_against_measurements": "None of these values has been checked against measurements.", "atoms_in_the_cell": {"Al": 4, "O": 52, "Si": 23}, "shows_crystalline_order": false, "formation_energy_ev_per_atom": -2.922, "r2scan_gap_ev": 5.645, "hse06_gap_ev": 6.747, "relaxation": {"converged": true, "steps": 5, "energy_change_ev": -0.075, "largest_force_left_ev_per_angstrom": 0.023}, "structure_from_the_learned_potential": {"cubic_cell_side_angstrom": 10.568, "positions_angstrom": {"Al": [[6.747, 7.265, 2.443], [4.183, 1.01, 3.209], [6.747, 5.356, 10.268], [3.284, 6.687, 1.922]], "O": [[1.222, 6.664, 9.522], [7.589, 3.471, 3.296], [2.198, 8.972, 8.6], [1.217, 6.248, 1.64], [7.452, 1.045, 2.062], [9.037, 9.907, 0.891], [4.426, 4.943, 6.788], [3.176, 0.245, 4.304], [5.229, 1.312, 9.865], [6.581, 9.252, 7.71], [4.168, 9.819, 6.571], [8.576, 0.434, 7.84], [4.353, 0.324, 1.672], [9.672, 7.245, 0.439], [8.98, 8.754, 8.965], [6.968, 8.851, 1.759], [1.631, 4.581, 3.554], [3.737, 5.025, 1.874], [0.656, 9.246, 10.531], [5.579, 3.048, 1.757], [3.625, 3.28, 5.088], [2.874, 7.555, 3.342], [10.305, 2.077, 6.839], [5.034, 7.345, 1.826], [0.57, 6.864, 4.214], [2.014, 3.379, 7.009], [3.336, 7.458, 0.157], [1.845, 8.929, 5.454], [3.582, 3.142, 0.018], [6.001, 6.889, 10.022], [6.365, 9.439, 5.114], [7.259, 5.674, 1.64], [2.696, 6.531, 5.778], [1.227, 2.334, 4.674], [8.556, 9.768, 3.623], [8.254, 5.07, 9.475], [0.48, 0.618, 8.872], [9.638, 5.149, 2.835], [3.164, 2.592, 2.69], [2.025, 0.733, 6.617], [5.652, 1.618, 3.889], [2.78, 0.336, 10.177], [9.36, 2.592, 9.228], [8.578, 3.522, 0.974], [5.816, 4.017, 9.708], [8.642, 8.817, 6.193], [3.552, 6.809, 8.264], [7.517, 7.367, 4.01], [0.031, 4.658, 10.494], [4.983, 9.343, 10.254], [4.325, 2.689, 7.903], [5.193, 7.425, 6.336]], "Si": [[2.531, 7.525, 9.236], [7.965, 10.066, 2.107], [3.976, 6.472, 6.756], [1.239, 2.111, 6.295], [8.276, 4.485, 2.241], [4.339, 0.214, 0.09], [2.012, 7.521, 4.682], [1.531, 10.165, 9.515], [9.792, 1.418, 8.224], [6.609, 2.247, 2.78], [2.384, 3.252, 4.026], [9.192, 3.934, 10.081], [7.832, 8.797, 4.735], [5.029, 7.856, 0.238], [8.206, 9.426, 7.676], [0.34, 6.203, 0.206], [5.559, 9.011, 6.458], [4.783, 2.827, 9.469], [4.04, 3.518, 1.529], [3.628, 3.554, 6.725], [0.556, 5.698, 3.101], [9.653, 8.802, 10.462], [2.824, 10.203, 5.723]]}}, "structure_relaxed_by_dft": {"cubic_cell_side_angstrom": 10.568, "positions_angstrom": {"Al": [[6.786, 7.239, 2.459], [4.201, 0.999, 3.216], [6.743, 5.362, 10.224], [3.313, 6.689, 1.94]], "O": [[1.262, 6.679, 9.565], [7.601, 3.424, 3.274], [2.231, 8.986, 8.636], [1.201, 6.243, 1.664], [7.386, 1.018, 1.993], [9.017, 9.926, 0.853], [4.387, 4.944, 6.858], [3.186, 0.217, 4.29], [5.248, 1.328, 9.868], [6.578, 9.25, 7.691], [4.153, 9.791, 6.559], [8.558, 0.449, 7.854], [4.388, 0.336, 1.667], [9.678, 7.266, 0.415], [8.975, 8.758, 8.94], [6.974, 8.811, 1.717], [1.646, 4.588, 3.588], [3.75, 5.026, 1.857], [0.648, 9.263, 10.524], [5.564, 3.037, 1.747], [3.619, 3.285, 5.122], [2.891, 7.527, 3.375], [10.289, 2.048, 6.807], [5.059, 7.34, 1.869], [0.553, 6.857, 4.229], [1.983, 3.371, 7.01], [3.376, 7.484, 0.199], [1.823, 8.932, 5.437], [3.556, 3.114, 0.03], [6.024, 6.919, 10.048], [6.34, 9.413, 5.093], [7.279, 5.648, 1.645], [2.671, 6.54, 5.814], [1.226, 2.331, 4.669], [8.504, 9.799, 3.587], [8.253, 5.07, 9.448], [0.489, 0.61, 8.84], [9.646, 5.115, 2.829], [3.177, 2.594, 2.714], [2.037, 0.738, 6.592], [5.673, 1.6, 3.887], [2.784, 0.355, 10.197], [9.396, 2.611, 9.204], [8.582, 3.509, 0.946], [5.772, 4.039, 9.705], [8.64, 8.873, 6.166], [3.577, 6.838, 8.3], [7.556, 7.378, 4.013], [0.023, 4.677, 10.484], [4.998, 9.356, 10.263], [4.28, 2.673, 7.921], [5.184, 7.413, 6.328]], "Si": [[2.568, 7.547, 9.283], [7.938, 10.06, 2.062], [3.96, 6.479, 6.78], [1.227, 2.106, 6.285], [8.288, 4.444, 2.229], [4.354, 0.231, 0.089], [1.994, 7.51, 4.696], [1.54, 10.176, 9.525], [9.795, 1.417, 8.209], [6.597, 2.226, 2.756], [2.397, 3.243, 4.043], [9.195, 3.944, 10.065], [7.826, 8.822, 4.717], [5.078, 7.884, 0.297], [8.198, 9.442, 7.659], [0.342, 6.217, 0.223], [5.551, 8.999, 6.443], [4.76, 2.831, 9.477], [4.031, 3.512, 1.527], [3.593, 3.557, 6.754], [0.555, 5.682, 3.123], [9.648, 8.821, 10.434], [2.82, 10.192, 5.708]]}}, "run_times": ["a learned potential's quench at 7 K/ps in LAMMPS, 4 melts to a run, 4 runs (399 to 401 atoms): 4,444 to 4,492 s each on 4 vCPUs (AMD EPYC).", "a learned potential's quench of 6 small cells in LAMMPS (79 atoms): 210 s on 4 vCPUs (AMD EPYC).", "r²SCAN relaxation, 6 runs (79 to 81 atoms): 14 to 85 s each on 16 vCPUs (AMD EPYC, Intel Xeon).", "r²SCAN single point, 6 runs (79 to 81 atoms): 8 to 16 s each on 16 vCPUs (AMD EPYC).", "HSE06 single point, 6 runs (79 to 81 atoms): 15 to 22 s each on 16 vCPUs (AMD EPYC, Intel Xeon)."]}